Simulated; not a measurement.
{"series": "Local modes of In_Ga–H_i(+1) across hosts", "what_changes": "the host", "about": "These values are gathered from the members' own records, and the series may have further members that aren't given here. A pair of members is compared in the methods that have both. The methods disagree on it if two put it in opposite orders, each by more than any stated margin, and it's otherwise too close to tell if one is within that margin. Signs are counted likewise. A percentage is null where the mean size is within the margin. Agreement between methods doesn't show that they're right.", "quantities": [{"quantity": "the harmonic wavenumber of the highest local vibrational mode of the defect's light atoms and their neighbours, in cm⁻¹", "methods_and_checks": ["Plane-wave PAW DFT in VASP, by finite displacements, in cells of 64 to 224 sites. Each method relaxes the defect itself, on one fixed lattice. A mode counts as local only outside the host's phonon bands, so a defect with none may still vibrate faster than one whose mode lies in a gap between them. Another method's value is for the mode that is highest in r²SCAN, though it may not be that method's own highest. It's r²SCAN's value times their ratio, which may be from a smaller cell or fewer k-points. A small v is a vacancy. For modes of H, r²SCAN passed a check against 43 measured lines, mostly stretches, in Si, Ge, III–V and II–VI compounds and oxides. Taking the anharmonic fundamental where one is given, it was 3.3% off on average and 12% at worst, and its changes between defects in one host were 15% off, with the right sign in all 61 that were over 3%. Ten of those stretches have only a harmonic value, which was 5% too high on average. With the same anharmonic shifts, HSE06 was about 4% off (mostly too high), PBEsol 6% (mostly too low) and RPBE 3%."], "members": [{"member": "wurtzite GaN", "note": "In r²SCAN it lies 341% above the host's phonon bands. The light atom with the largest share is H (93%), which is nearest to N at 1.03 Å.", "r²SCAN": 3270.0, "HSE06": 3305.0, "PBEsol": 3084.0, "RPBE": 3181.0}, {"member": "β-Ga₂O₃", "note": "In r²SCAN it lies 287% above the host's phonon bands. The light atom with the largest share is H (94%), which is nearest to O at 1.00 Å.", "r²SCAN": 3127.0, "HSE06": 3286.0, "PBEsol": 2687.0, "RPBE": 2863.0}], "agreement": {"margin": 10.0, "all methods": {"on_each_member's_sign": {"agree": 2, "disagree": 0}, "on_each_pair's_order": {"agree": 1, "disagree": 0}}, "HSE06 against r²SCAN": {"on_each_member's_sign": {"agree": 2, "disagree": 0}, "on_each_pair's_order": {"agree": 1, "disagree": 0}, "mean_difference": 97.0, "mean_absolute_difference_as_percent_of_the_mean_size": 3.0, "mean_absolute_difference_in_changes_between_members_as_percent_of_their_mean_size": 86.7}, "PBEsol against r²SCAN": {"on_each_member's_sign": {"agree": 2, "disagree": 0}, "on_each_pair's_order": {"agree": 1, "disagree": 0}, "mean_difference": -313.0, "mean_absolute_difference_as_percent_of_the_mean_size": 9.8, "mean_absolute_difference_in_changes_between_members_as_percent_of_their_mean_size": 177.6}, "RPBE against r²SCAN": {"on_each_member's_sign": {"agree": 2, "disagree": 0}, "on_each_pair's_order": {"agree": 1, "disagree": 0}, "mean_difference": -176.0, "mean_absolute_difference_as_percent_of_the_mean_size": 5.5, "mean_absolute_difference_in_changes_between_members_as_percent_of_their_mean_size": 122.4}}}]}